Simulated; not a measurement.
{"formula": "CaTi2O5", "space_group": "C2", "property": "orbital make-up of the electronic states", "method": {"name": "r²SCAN, with Löwdin's projections of the states", "program": "our DFT code", "known_error": "In our tests on 61 crystals, our DFT code and VASP agreed within 0.05 eV on a centre and 1 point on a share nine times in ten, but another choice of orbitals often changes a share by 10 to 60% of itself, and typically moves a centre by 0.1 eV, or by 0.3 for an early metal's d and 0.7 for a metal's p."}, "notes": ["Our DFT code projects the states on free atoms' orbitals, made orthogonal by Löwdin's method, and our own script averages over energy, so counts and shares are approximate.", "A shell's centre is the mean energy of the middle 80% of its filled states, over all its element's atoms, and its marks are the means around their 10% and 90% points. Its count includes its share of the bonds, so a formally empty shell has one too.", "What a shell has below the lowest energy that is counted, as in the 2s bands of N, O and F, is left out, so its count can be short.", "Energies are from the valence-band top, and states are counted down to −12 eV. A shell may have gaps between its marks, so its centre is a mean and needn't be a level. Weight in a distant band can pull a mark far out, and the centre too.", "The shares of the highest filled and the lowest empty state are means over any states that are degenerate with them. Those within 0.3 eV can differ, since a flatter band nearby can outweigh that state.", "The rest of the states lies in shells that aren't named, such as most elements' outer s, or in no orbital, as between the atoms. Most metals' empty p shells aren't projected on, so their neighbours' counts and shares take in part of that weight.", "The empty d shell of Ca is projected on for the shares, and not for the counts.", "The d shell of Ca is wide enough to take in part of the neighbours' states, so its weight in the filled states can be too high.", "The remaining notes are on the crystal's structure and ground state.", "The gap in r²SCAN is typically 20 to 30% too narrow, by our tests."], "values": {"filled_shells": {"Ti 3d": {"electrons_per_atom": 2.0, "centre_eV": -3.49, "lower_mark_eV": -4.8, "upper_mark_eV": -1.7}, "O 2p": {"electrons_per_atom": 5.0, "centre_eV": -2.62, "lower_mark_eV": -4.5, "upper_mark_eV": -0.9}}, "shares_within_0.3_eV_of_the_valence_band_top_percent": {"O 2p": 96, "Ti 3d": 2, "Ca 3d": 1, "the rest": 1}, "shares_within_0.3_eV_of_the_conduction_band_bottom_percent": {"Ti 3d": 89, "O 2p": 9, "Ca 3d": 1, "the rest": 1}, "shares_of_the_highest_filled_state_percent": {"O 2p": 96, "Ti 3d": 3, "the rest": 1}, "shares_of_the_lowest_empty_state_percent": {"Ti 3d": 90, "O 2p": 8, "Ca 3d": 1, "the rest": 1}}, "structure": {"cell": {"a": 16.836, "b": 3.795, "c": 9.074, "beta": 100.66}, "sites": [["Ca", "2a", 0, 0, 0], ["Ca", "4c", 0.1613, 0.9964, 0.5229], ["Ti", "4c", 0.0404, 0.5142, 0.7061], ["Ti", "4c", 0.1551, 0.494, 0.1916], ["Ti", "4c", 0.2075, 0.4923, 0.8706], ["O", "2b", 0, 0.494, 0.5], ["O", "4c", 0.0448, 0.993, 0.7195], ["O", "4c", 0.0447, 0.4928, 0.1776], ["O", "4c", 0.1135, 0.4931, 0.9359], ["O", "4c", 0.1568, 0.4947, 0.6751], ["O", "4c", 0.1696, 0.9937, 0.1654], ["O", "4c", 0.1956, 0.4951, 0.3889], ["O", "4c", 0.2376, 0.993, 0.8936]], "relaxed_in": "r²SCAN", "starting_structure": "a guess, made by putting other elements into another crystal's structure, and relaxing or resizing it with learned potentials"}, "ground_state": {"method": "r²SCAN", "program": "our DFT code", "energy_above_hull_meV_per_atom": 44, "magnetic_order": "none"}, "notes_on_the_results": {"notes": ["The remaining notes are on the crystal's structure and ground state.", "The crystal lies 44 meV per atom above another structure of this formula, one built by analogy with a form of CaGe₂O₅, in space group Pbam."]}, "run_times": {"this_property": ["Our DFT code, r²SCAN single point with density of states, 2 runs (24 atoms, 147 k-points, 1,575-point k-mesh for the density of states): 2.7 to 3.5 min each on 16 vCPUs (AMD EPYC).", "Of these, the runs added for the analysis of the shells (methods run: r²SCAN) used 43 vCPU-minutes.", "Of these, the runs added for the analysis of the band edges (methods run: r²SCAN) used 56 vCPU-minutes.", "A calculation may also rest on runs that weren't added for it."]}}